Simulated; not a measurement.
{"material": "Pm-3m Ti₃InN(111) on P-3m1 GeSb₄Te₇(0001)", "family": "metals on semiconductors and insulators", "design": {"substrate": "GeSb4Te7", "film": "Ti3InN", "fit": 1}, "method": "Our DFT code. r²SCAN+rVV10 with PAW at 480 eV and a dipole correction, on two stoichiometric slabs that meet at one interface, in vacuum. A metal's slab is about 12 Å thick, and another's about 18 to 22 Å, or less in the densest crystals. The learned potential PET-MAD, with D3, thins the strained film, relaxes each slab's far face, and searches the placings of a few stored endings. It moves a magnetic metal, and some other magnets, only as a whole, and those thin as a usual metal does. For up to three pairs of endings, DFT then relaxes up to 6 Å on each side of the interface, with the rest of the film rigid, and the same atoms of each slab alone. The values are those of the pair with the highest work of separation less the cost of its two cuts, which is the potential's less what the bare slabs gain in DFT. Band edges are the unstrained bulk crystals' in HSE06, plus spin–orbit shifts from r²SCAN in VASP where an element is as heavy as Cu (in a magnet, only with Se, Br, Te or I). They are lined up by the atoms' potentials in each slab's middle, and followed to the interface along any field there. Where a metal's carriers enter r²SCAN's own bands, they are read just behind the relaxed atoms. The crystals were relaxed once beforehand in VASP's r²SCAN+rVV10, and PET-MAD ranked their faces.", "check_against_measurements": {"summary": "The barriers were compared with published measurements on 249 pairs, whatever face was measured and with a pair's two barriers related by its measured gap, and were 0.45 eV off for electrons and 0.53 for holes (root mean square), with the largest misses on wide gaps. Their differences between two substrates under one metal beat predicting none, though for electrons only narrowly without the gaps of over 5 eV, but those between two metals on one substrate didn't: they were 0.44 eV off against 0.38, though 70% of those measured at 0.2 eV or more had the right sign. The works were compared with those of 62 pairs, mostly from liquid drops on ceramics or glass and then raised by 28% (the median by which the solid metals' calculated surface energies exceed their liquids' measured surface tensions), and were 0.76 J/m² too high on average, most of all on nitrides, SiC and diamond, and their differences were worse than predicting none (1.04 against 0.54 J/m²). The dipole is unchecked. Where two metals' barriers were calculated to differ by 0.65 eV or more, the measured difference was typically a third of that, so a ranking of metals is the calculation's, and may not hold in real contacts. The 25 electron barriers that were calculated at 0.6 eV or less, with 1.5 eV or more for holes, were 0.5 eV too low on average. About a fifth of the library was added after this comparison: most of its magnets, ordered alloys and semimetals, every crystal of over 24 atoms, and those with Pr, Nd or a noble gas. Eleven electron barriers with those metals, seven of them Cr's, were then 0.77 eV off, or 0.43 without Cr on BN, which was 2.2 eV too low. Three more were stopped unfinished.", "properties": {"electron barrier": {"bar": "missed, with an error in a change of substrate of 0.63 eV, against a bar of 0.40 and 1.31 for predicting no change", "least_change_taken_as_resolved": "0.65 eV"}, "hole barrier": {"bar": "missed, with an error in a change of substrate of 0.80 eV, against a bar of 0.40 and 1.71 for predicting no change", "least_change_taken_as_resolved": "0.8 eV"}}, "failed": {"a barrier's change between two metals on one substrate": "an error of 0.44 eV, against a bar of 0.40 and 0.38 for predicting no change", "work of separation": "an error in a change of 1.04 J/m², against a bar of 0.45 and 0.54 for predicting no change"}}, "known_limit": "Against measurements of liquid metals on crystals with a gap, this method's works of separation did worse than predicting no change. They are those of ideal, clean faces, and can be many times the measured ones, above all on diamond, SiC and nitrides.", "no_result": "The band edges of bulk GeSb₄Te₇ couldn't be calculated, so no DFT was run on the interface. The electrons did not reach self-consistency.", "run_times": ["r²SCAN+rVV10 potentials and edges of a bulk crystal in our DFT code (12 atoms): 17 s on 16 vCPUs (AMD EPYC).", "HSE06 band edges of a bulk crystal in our DFT code (12 atoms): 36 s on 16 vCPUs (AMD EPYC).", "a step, with no result: 393 s on 16 vCPUs (AMD EPYC).", "structure search with the learned potential PET-MAD and D3 (184 atoms): 891 s on 16 vCPUs (AMD EPYC)."]}